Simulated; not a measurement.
{"property": "nucleation of a metal on a surface: a small cluster, flat against heaped", "metal": "Rh", "atoms": 4, "substrate": "TiN(111), with a full layer of O in the places of the next N", "series": ["Rh clusters on TiN(111), with a full layer of O in the places of the next N, by the number of atoms", "Clusters of 4 atoms on TiN(111), with a full layer of O in the places of the next N, by the metal", "Clusters of 4 Rh atoms, by the substrate"], "slab": "The slab was cut from the bulk crystal, with 7 atomic layers, of which 4 are Ti. The lowest 3 are held at the bulk's places. A held layer of O covers its back. Its cell has 108 atoms. The full, ordered layer is an idealised ending.", "method": "Plane-wave PAW DFT, with a dipole correction, a 3×3 k-mesh and 0.15 eV of Gaussian smearing, from which the energies are extrapolated to none. r²SCAN+rVV10 (cutoff 570 eV) chose the structures. RPBE (510 eV) and PBEsol (510 eV) relaxed those again wherever they give a value, with no wider search. All are on r²SCAN+rVV10's lattice. In the DFT code each final energy had a search for lower electronic states with collinear spins, which doesn't try every magnetic order. There is no spin–orbit, zero-point or thermal term, and no vibrations were calculated. The free atom is in each method's lowest state, which needn't be the real atom's.", "search": "The learned potentials PET-MAD-S v1.6.0 and PET-OMat-S v1.0.0 (with D3) and a third one relaxed 450 random, grown and altered starts, and any that split or came within 4.3 Å of its periodic image was dropped. r²SCAN+rVV10 at 450 eV on a 2×2 k-mesh shifted off Γ began to relax 21 of their low structures, and went on with 6, of which 4 had the full settings. A potential also chose some of the relaxations' steps, but every structure here ends on DFT's own forces (at most 0.06 eV/Å, or 0.08 in the other relaxed methods).", "definitions": "A cluster is heaped if an atom sits on top of others, or stands over 1.2 Å above one and clearly further from the slab, so an upright one counts. Any other is called flat, and can be tilted, puckered or even three-dimensional. Either may be a saddle. One under which a bond of the slab has parted counts apart, as reacted. Reactions, alloying and defects weren't searched for. But for their difference, the energies are of the lower of flat and heaped, and a positive binding is a gain.", "known_errors": "This method missed our own marks against measurements. In r²SCAN+rVV10, dimers' binding on metals had a median error of 47% (0.09 eV; always guessing the measured median gives 34%), too strong in 6 of 14, with the right sign in 10 of 11 changes over 0.1 eV. Lone atoms' binding, nearly all on metals, had a median error of 26% (0.53 eV; always guessing the measured median gives 15%), too strong in 21 of 26, with the right sign in 48 of 62 changes over 0.1 eV. Whether the flat cluster of six is the lower gave the observed wetting in 50 of 59 pairs, and wrongly said 'wets' in 9 and 'does not wet' in 0, while guessing that metals alone are wetted gets 50. No nitride, silica or passivated face was among these. A search of twice the effort from another seed, on 25 random pairs of this sort, ended over 0.1 eV lower for 8 of 129 structures and as much higher for 1 (by at most 1.2 eV, or 11% of that one's binding against free atoms). It found 6 forms that the first hadn't, and missed 3. With a denser mesh (and a metal one layer thicker) or a wider sheet, the binding per atom of 12 clusters of four against free atoms moved by at most 0.09 eV (2%). Heaped less flat moved by at most 0.11 eV (10% of its mean size), but for one case whose new search missed the lowest heap, by 2.0 eV.", "doubts": ["Some of these results are doubtful; see the notes after them."], "energies_eV": {"heaped less flat, for the whole cluster (positive if flat is lower)": {"r²SCAN+rVV10": -0.2, "RPBE": -0.68, "PBEsol": -0.37}, "binding per atom, against lone adatoms": {"r²SCAN+rVV10": 0.82, "RPBE": 1.11, "PBEsol": 0.58}, "binding of the last atom, against a lone adatom": {"r²SCAN+rVV10": 1.62, "RPBE": 2.43, "PBEsol": 1.16}, "energy per atom over the bulk metal": {"r²SCAN+rVV10": 2.64, "RPBE": 2.27, "PBEsol": 2.81}, "binding per atom, against free atoms": {"r²SCAN+rVV10": 3.15, "RPBE": 2.71, "PBEsol": 3.87}, "binding against two clusters, of 2 and 2 atoms": {"r²SCAN+rVV10": 2.5, "RPBE": 3.51, "PBEsol": 2.33}}, "agreement_on_the_sign": {"heaped less flat, for the whole cluster (positive if flat is lower)": "all 3 methods agree", "binding per atom, against lone adatoms": "all 3 methods agree"}, "changes_of_form": ["The methods' values for the flat cluster are of unlike magnetic states, whose atoms' moments sum to 6.5 μB in r²SCAN+rVV10, 5.6 μB in RPBE and 2.3 μB in PBEsol."], "reacted_over_the_lowest_intact_in_r²SCAN+rVV10_eV": -0.29, "structures_in_r²SCAN+rVV10": {"surface_cell_ang": [[10.35, 0.0], [-5.17, 8.96]], "flat": {"shape": "planar", "raised_atoms": 0, "distances_between_neighbours_ang": [2.39, 2.4, 2.4, 2.4], "each_atom's_nearest_in_the_slab_ang": ["O 2.09", "O 2.10", "O 2.12", "O 2.09"], "heights_over_the_clean_slab's_highest_atom_but_H_ang": [2.12, 1.94, 2.04, 2.12], "largest_move_of_a_slab_atom_but_H_ang": 0.12, "bader_charge_e": 1.12, "atoms'_Hirshfeld_moments_muB": [1.7, 1.5, 1.6, 1.7], "moment_of_the_cell_muB": 6.5, "work_function_eV": 4.59, "binding_within_the_cluster_lifted_off_and_frozen_eV": 8.91, "binding_of_that_frozen_cluster_to_the_slab_eV": 3.48, "distance_to_its_periodic_image_ang": 6.9, "atoms_from_its_middle_ang": ["Rh 1.44 0.84 0.06", "Rh -0.86 1.49 -0.12", "Rh 0.86 -1.49 -0.01", "Rh -1.44 -0.83 0.06"], "nearest_slab_atoms_ang": ["O -1.39 -0.74 -2.02", "O 1.34 0.83 -2.02", "O -1.37 2.37 -1.96", "O 1.27 -2.20 -1.97", "Ti -0.47 0.82 -2.95", "Ti 2.13 -0.70 -3.04", "Ti -0.47 -2.20 -3.04"]}, "heaped": {"shape": "three-dimensional", "raised_atoms": 1, "distances_between_neighbours_ang": [2.4, 2.4, 2.44, 2.44, 2.44, 2.5], "each_atom's_nearest_in_the_slab_ang": ["O 2.08", "O 4.43", "O 2.08", "O 2.08"], "heights_over_the_clean_slab's_highest_atom_but_H_ang": [2.11, 4.13, 2.11, 2.11], "largest_move_of_a_slab_atom_but_H_ang": 0.07, "bader_charge_e": 0.89, "atoms'_Hirshfeld_moments_muB": [0.1, 1.0, -0.1, 0.1], "moment_of_the_cell_muB": 1.0, "work_function_eV": 4.54, "binding_within_the_cluster_lifted_off_and_frozen_eV": 9.18, "binding_of_that_frozen_cluster_to_the_slab_eV": 3.41, "distance_to_its_periodic_image_ang": 8.3, "atoms_from_its_middle_ang": ["Rh -1.39 0.03 -0.51", "Rh -0.03 -0.06 1.52", "Rh 0.70 1.21 -0.50", "Rh 0.72 -1.19 -0.51"], "nearest_slab_atoms_ang": ["O 0.87 -1.55 -2.55", "O -1.77 -0.02 -2.55", "O 0.88 1.52 -2.56"]}, "reacted": {"shape": "three-dimensional", "distances_between_neighbours_ang": [2.43, 2.43, 2.43, 2.51, 2.52, 2.52], "each_atom's_nearest_in_the_slab_ang": ["O 2.27, Ti 2.41", "O 2.27, Ti 2.41", "Ti 3.86", "O 2.27, Ti 2.41"], "heights_over_the_clean_slab's_highest_atom_but_H_ang": [2.37, 2.37, 4.32, 2.37], "slab_bonds_parted": {"N–Ti": 3, "Ti–Ti": 3}, "largest_move_of_a_slab_atom_but_H_ang": 1.38, "bader_charge_e": 0.25, "atoms'_Hirshfeld_moments_muB": [0.4, 0.4, -0.2, 0.4], "moment_of_the_cell_muB": 1.0, "work_function_eV": 4.3, "distance_to_its_periodic_image_ang": 8.3, "atoms_from_its_middle_ang": ["Rh -0.73 -1.26 -0.49", "Rh -0.73 1.26 -0.49", "Rh 0.00 0.00 1.46", "Rh 1.45 0.00 -0.49"], "nearest_slab_atoms_ang": ["O 1.91 0.00 -2.71", "O -0.96 -1.65 -2.71", "O -0.96 1.65 -2.71", "Ti 0.00 0.00 -2.41"]}}, "lone_adatom": {"binding_against_the_free_atom_eV": {"r²SCAN+rVV10": 2.33, "RPBE": 1.6, "PBEsol": 3.28}, "in_r²SCAN+rVV10": {"each_atom's_nearest_in_the_slab_ang": ["O 2.13, O 2.13, O 2.13"], "heights_over_the_clean_slab's_highest_atom_but_H_ang": [1.0], "largest_move_of_a_slab_atom_but_H_ang": 0.21, "bader_charge_e": 0.25, "atoms'_Hirshfeld_moments_muB": [0.0], "moment_of_the_cell_muB": 0.0, "work_function_eV": 5.0}}, "free_atom's_unpaired_electrons": {"r²SCAN+rVV10": 3.0, "RPBE": 3.0, "PBEsol": 3.0}, "bulk_metal_cohesive_energy_eV": {"r²SCAN+rVV10": 5.79, "RPBE": 4.99, "PBEsol": 6.67}, "clean_slab_in_r²SCAN+rVV10": {"work_function_eV": 5.64}, "other_runs": "Those of the lone adatom, the clean slab and the other references are in this pair's record of two atoms, and each smaller cluster's in its own.", "notes_on_the_results": {"doubts": ["With 2, 3 and 4 Rh a reacted structure lies lower in r²SCAN+rVV10, so the intact ones that the energies use are only metastable."]}, "run_times": ["relaxations with a learned potential, and not DFT, 5 runs (112 atoms): 1 to 17 s each on one shared H100.", "search for a cluster's structures on the learned potential PET-MAD-S v1.6.0 (112 atoms): 500 s on 8 vCPUs (AMD EPYC).", "search for a cluster's structures on the learned potential PET-OMat-S v1.0.0 (112 atoms): 481 s on 8 vCPUs (AMD EPYC).", "r²SCAN+rVV10 points of a first look at a cluster, in the DFT code, 12 runs (112 atoms): 90 to 787 s each on 16 vCPUs (AMD EPYC, Intel Xeon).", "r²SCAN+rVV10 points of a first look at a cluster (first steps chosen on PET-OMat-S v1.0.0, corrected to them), in the DFT code, 5 runs (112 atoms): 171 to 548 s each on 16 vCPUs (Intel Xeon).", "r²SCAN+rVV10 points of a first look at a cluster (first steps chosen on PET-MAD-S v1.6.0, corrected to them), in the DFT code, 4 runs (112 atoms): 178 to 293 s each on 16 vCPUs (AMD EPYC, Intel Xeon).", "r²SCAN+rVV10 points that relax a cluster (first steps chosen on PET-MAD-S v1.6.0, corrected to them), in the DFT code (112 atoms): 454 s on 16 vCPUs (Intel Xeon).", "r²SCAN+rVV10 points that relax a cluster (first steps chosen on PET-OMat-S v1.0.0, corrected to them), in the DFT code (112 atoms): 125 s on 16 vCPUs (AMD EPYC).", "r²SCAN+rVV10 points that relax a cluster, with the search for lower states (first steps chosen on PET-MAD-S v1.6.0, corrected to them), in the DFT code, 2 runs (112 atoms): 506 to 609 s each on 32 vCPUs (AMD EPYC).", "r²SCAN+rVV10 points that relax a cluster, with the search for lower states, in the DFT code, 2 runs (112 atoms): 794 to 1,763 s each on 32 vCPUs (Intel Xeon).", "RPBE points that relax a cluster, with the search for lower states (first steps chosen on PET-MAD-S v1.6.0, corrected to them), in the DFT code (112 atoms): 425 s on 32 vCPUs (AMD EPYC).", "PBEsol points that relax a cluster, with the search for lower states (first steps chosen on PET-MAD-S v1.6.0, corrected to them), in the DFT code (112 atoms): 524 s on 32 vCPUs (AMD EPYC).", "r²SCAN+rVV10 single points of a cluster lifted off its slab, with the search for lower states, in the DFT code, 2 runs (4 atoms): 200 to 1,035 s each on 8 vCPUs (AMD EPYC, Intel Xeon).", "RPBE points that relax a cluster, with the search for lower states, in the DFT code (112 atoms): 286 s on 32 vCPUs (AMD EPYC).", "PBEsol points that relax a cluster, with the search for lower states, in the DFT code (112 atoms): 531 s on 32 vCPUs (AMD EPYC)."]}